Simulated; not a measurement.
{"property": "migration barrier, by several methods", "host": "Ge", "host_structure": "diamond-cubic", "defect": "interstitial V", "charge": 2, "unpaired_electrons": 3, "definition": "The highest point of the lowest path that was found on which the guest can travel without end in at least one direction, counted from the defect's lowest form (a form is a relaxed local minimum), at a fixed charge and spin. As for diffusion in equilibrium, the path needn't pass through that form, though a guest that starts there has to get out of it first. The guest may take a host atom's site while that atom stays beside it (within 3.3 Å for the lowest form, unless the path has a lower one, and about 4.7 Å on the way, or 0.3 Å more in the larger cell). It leaves out the energy to form the defect, and any trapping at others. That path is r²SCAN's, for travel in all three dimensions. A rough first look in r²SCAN tried the charges +2, +1 and 0, and set aside 0, for which it had no lowest form that held its carriers. This one was taken as the lowest of the rest over part of the gap. It needn't be the stable one at a given Fermi level.", "in_every_method": "The structures are r²SCAN's, in fixed supercells on the host's r²SCAN lattice, and the other methods' values are at those. A method shares the doubts of those that it builds on. There is no zero-point, thermal or spin–orbit term, and the two functionals have no added dispersion term. The number of unpaired electrons is held. A charged cell has a uniform background, and no correction, which would nearly cancel in a barrier.", "check_against_measurements": "The measured barriers were of guests and vacancies, mostly in silicon, all under 2.1 eV, and none of a halogen. RPA+ and CCSD(T) came no nearer than r²SCAN. The search can miss a lower form or path, which no later method would mend, and a measured barrier can include trapping or be along a harder direction.", "methods": [{"method": "r²SCAN", "program": "dft", "how": "Plane-wave PAW DFT, on the host's r²SCAN lattice, with the supercell fixed and all atoms free. Forms were relaxed from many starts and joined by climbing-image elastic bands, in r²SCAN at 420 eV, in 64 sites with 2×2×2 k-points. The search then went on from its low forms and hops in 216 sites with one mean-value k-point. In all it took 35 relaxations and 10 bands in r²SCAN. r²SCAN's barrier is from single points on the deciding structures, at 520 eV with 2×2×2 k-points. Those runs were made earlier, and aren't among the times below.", "known_error": "It missed 20 measured barriers in covalent semiconductors by 0.11 eV on average (at worst 0.75 too low).", "barrier_eV": 1.01}, {"method": "HSE06", "program": "dft", "how": "r²SCAN's value, plus the change from r²SCAN to HSE06 in self-consistent single points, in 64 sites at 520 eV with 2×2×2 k-points.", "known_error": "It missed 20 measured barriers in covalent semiconductors by 0.14 eV on average (at worst 0.76 too low).", "barrier_eV": 1.08}, {"method": "RPA+ on r²SCAN's orbitals", "program": "dft", "how": "r²SCAN's value, plus the change from r²SCAN to exact exchange with random-phase correlation and a local short-range correction, evaluated once on r²SCAN's orbitals. That is for the whole cell of 64 sites at 500 eV, without the cores' correlation, at the one k-point (½, ½, 0).", "known_error": "It missed 19 measured barriers in covalent semiconductors by 0.11 eV on average (at worst 0.78 too low). Another k-point moved its change by up to 0.24 eV in a test with a small gap, and by 0.03 or less in four others.", "doubts": ["Some of these results are doubtful; see the notes after them."], "barrier_eV": 1.03, "each_run_with_its_scf": ["64.8 minutes on 60 vCPUs, with 34 GiB", "64.7 minutes on 60 vCPUs, with 34 GiB"], "notes_on_the_results": {"doubts": ["r²SCAN's gap at that k-point is only 0.47 eV in one structure, and the RPA is unsure at small gaps."]}}, {"method": "RPA+ on HSE06's orbitals", "program": "dft", "how": "HSE06's value, plus the change from HSE06 to exact exchange with random-phase correlation and a local short-range correction, evaluated once on HSE06's orbitals. That is for the whole cell of 64 sites at 500 eV, without the cores' correlation, at the one k-point (½, ½, 0).", "known_error": "It missed 20 measured barriers in covalent semiconductors by 0.11 eV on average (at worst 0.77 too low). Other k-points moved its change by up to 0.05 eV in five hops in Si and Ge.", "doubts": ["Some of these results are doubtful; see the notes after them."], "barrier_eV": 1.04, "each_run_with_its_scf": ["84.3 minutes on 60 vCPUs, with 49 GiB", "61.2 minutes on 60 vCPUs, with 49 GiB"], "notes_on_the_results": {"doubts": ["The program warned of gap_may_close, as given below."]}}, {"method": "CCSD(T) embedded in RPA+", "program": "dft", "how": "The value in RPA+ on HSE06's orbitals, plus the change when coupled cluster with singles, doubles and perturbative triples replaces it for a region around the defect, in the same cell and at the same k-point. It keeps about 8 to 11 virtual natural orbitals for each occupied one, with an MP2 correction for more. The rest of the crystal stays in RPA+.", "known_error": "It missed 20 measured barriers in covalent semiconductors by 0.11 eV on average (at worst 0.73 too low). A larger region or more virtual orbitals moved it by up to 0.03 eV in five simple closed-shell hops.", "why_null": "It wasn't run, since a region of whole shells, with all the nearest neighbours of the atoms that change, would have over about 33 occupied orbitals, the limit that was set for these machines' memory.", "barrier_eV": null}], "warnings_in_those_runs": {"gap_may_close": "In an SCF for embedding: The band gap may be spurious or overestimated because this calculation uses exact exchange with too few k-points."}, "structures": {"about": "r²SCAN's places in the smaller cell, in Å, of the atoms near the change, at the minimum and then at the saddle, where like atoms are paired by nearness. The saddle needn't lie beside the minimum, so the arrows needn't show a single hop, and an atom's periodic image may be nearer to the guest than the place that is shown.", "unit_cell_ang": [[5.675, 0.0, 0.0], [0.0, 5.675, 0.0], [0.0, 0.0, 5.675]], "supercell_ang": [[0.0, -11.35, 0.0], [-11.35, 0.0, 0.0], [0.0, 0.0, -11.35]], "atoms": ["V 0.00 0.00 0.00 → 0.71 -0.71 0.70", "Ge 1.49 -1.48 -1.49 → 1.46 -1.46 -1.58", "Ge -1.49 -1.48 1.49 → -1.57 -1.46 1.45", "Ge 1.49 1.49 1.49 → 1.46 1.57 1.45", "Ge 0.00 -2.87 0.00 → -0.03 -2.99 -0.04", "Ge 2.87 0.00 0.00 → 3.00 0.04 -0.04", "Ge 0.00 0.00 2.87 → -0.03 0.04 2.99", "Ge -1.49 1.49 -1.49 → -1.40 1.40 -1.41", "Ge 0.00 0.00 -2.87 → -0.01 0.01 -2.88", "Ge -2.87 0.00 0.00 → -2.87 0.01 -0.02", "Ge 0.00 2.88 0.00 → -0.01 2.87 -0.02"]}, "run_times": ["r²SCAN single point, in the DFT code, 2 runs (65 atoms): 63 to 78 s each on 16 vCPUs (AMD EPYC).", "HSE06 single point, in the DFT code, 2 runs (65 atoms): 486 to 650 s each on 16 vCPUs (AMD EPYC).", "RPA+ single point on r²SCAN's orbitals, in the DFT code, 2 runs (65 atoms): 3,881 to 3,887 s each on 60 vCPUs (Intel Xeon).", "RPA+ single point on HSE06's orbitals, in the DFT code, 2 runs (65 atoms): 3,671 to 5,059 s each on 60 vCPUs (Intel Xeon)."]}